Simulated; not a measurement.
{"material": "amorphous Ge₂₀S₅₃.₆Se₂₆.₄", "family": "chalcogenide glasses", "design": {"Ge": 20, "As": 0, "Sb": 0, "Si": 0, "Ga": 0, "chalcogens": {"S": 67, "Se": 33}}, "nominal_atomic_percent": {"Ge": 20, "S": 53.6, "Se": 26.4}, "method": "One small cell of this glass, which a learned potential quenched from the melt. r²SCAN-D3 in the DFT code relaxed the atoms without spin, in a cell whose volume the potential had set, and HSE06 was run on the result. A gap lies between a cell's highest filled and lowest empty levels at Γ. The gap without tail states leaves about four orbitals per hundred atoms out of each band. The formation energy is from the elements' crystals, with no correction. The quench is many orders of magnitude faster than any real melt's, and the glass has no hydrogen or pores, so a deposited film may be denser or lighter. This composition may crystallise or unmix when it is really melted. In tests r²SCAN-D3 lowered the potential's resting cells by 20 to 75 meV/atom, so the potential's structures are approximate.", "check_against_measurements": "None of these values has been checked against measurements.", "atoms_in_the_cell": {"Ge": 16, "S": 43, "Se": 21}, "shows_crystalline_order": false, "formation_energy_ev_per_atom": -0.126, "r2scan_gap_ev": 1.929, "r2scan_gap_without_tail_states_ev": 2.273, "hse06_gap_ev": 2.642, "hse06_gap_without_tail_states_ev": 3.002, "relaxation": {"converged": true, "steps": 14, "energy_change_ev": -1.894, "largest_force_left_ev_per_angstrom": 0.052}, "structure_from_the_learned_potential": {"cubic_cell_side_angstrom": 13.487, "positions_angstrom": {"Ge": [[5.593, 1.848, 3.245], [8.42, 1.366, 2.689], [12.533, 5.419, 10.97], [6.897, 6.62, 10.719], [10.882, 9.773, 8.953], [3.234, 10.547, 0.168], [4.284, 0.762, 6.093], [12.444, 6.18, 0.787], [10.048, 10.423, 6.145], [7.351, 8.816, 4.54], [0.723, 11.79, 12.781], [8.645, 3.563, 9.987], [0.122, 7.687, 8.781], [4.796, 6.793, 5.288], [5.9, 0.524, 9.046], [2.091, 6.135, 6.427]], "S": [[2.149, 7.435, 0.582], [13.47, 4.177, 0.573], [12.648, 13.301, 10.438], [10.315, 8.477, 7.204], [9.876, 1.986, 4.282], [7.753, 8.548, 2.345], [11.763, 7.014, 12.338], [7.799, 2.114, 11.471], [9.376, 0.408, 0.921], [11.105, 12.55, 11.565], [8.082, 6.931, 5.542], [5.109, 5.267, 10.623], [5.956, 13.087, 7.022], [6.845, 13.478, 3.473], [4.656, 13.418, 12.338], [10.636, 5.722, 2.023], [7.579, 3.532, 8.02], [6.661, 7.857, 12.57], [7.992, 10.781, 5.389], [11.611, 10.622, 4.541], [8.884, 5.584, 10.902], [7.109, 3.114, 2.2], [3.442, 12.903, 4.474], [5.145, 8.94, 4.845], [6.77, 7.933, 8.914], [0.693, 0.284, 11.733], [11.016, 9.044, 3.384], [2.049, 10.288, 11.769], [0.872, 4.103, 2.413], [11.035, 0.307, 4.392], [13.031, 9.714, 9.526], [4.102, 6.43, 7.396], [6.656, 5.636, 4.774], [2.581, 3.156, 8.123], [3.617, 8.667, 1.342], [3.781, 1.542, 1.948], [0.723, 7.898, 6.635], [11.951, 6.205, 8.972], [12.947, 3.775, 3.853], [2.467, 0.819, 3.359], [1.808, 11.899, 1.244], [4.991, 2.694, 5.216], [11.709, 3.388, 11.44]], "Se": [[10.871, 2.882, 9.472], [9.456, 9.929, 2.047], [4.139, 12.913, 10.271], [11.294, 1.483, 0.938], [7.499, 9.823, 9.77], [2.343, 1.077, 7.467], [6.264, 6.172, 0.443], [9.533, 9.251, 10.834], [0.921, 4.175, 7.114], [12.445, 0.373, 2.653], [2.862, 6.011, 4.184], [11.648, 5.582, 3.983], [7.939, 0.265, 10.252], [10.456, 11.891, 7.94], [4.578, 5.009, 12.751], [0.385, 7.795, 1.819], [1.969, 7.208, 10.199], [5.555, 2.854, 8.63], [11.96, 11.067, 12.951], [5.364, 11.527, 13.253], [1.387, 5.122, 11.105]]}}, "structure_relaxed_by_dft": {"cubic_cell_side_angstrom": 13.487, "positions_angstrom": {"Ge": [[5.266, 1.871, 3.017], [8.039, 1.269, 2.397], [12.673, 5.316, 11.007], [6.89, 6.422, 11.022], [11.105, 9.72, 8.894], [3.342, 10.626, 0.12], [4.243, 0.636, 5.939], [12.692, 6.406, 0.95], [10.28, 10.456, 6.149], [7.433, 8.954, 4.695], [0.805, 11.873, 12.811], [8.594, 3.493, 10.046], [0.306, 7.486, 8.712], [4.945, 6.787, 5.293], [5.826, 0.553, 8.893], [2.298, 5.879, 6.315]], "S": [[2.284, 7.505, 0.725], [0.332, 4.444, 0.923], [13.007, 13.318, 10.357], [10.52, 8.468, 7.123], [9.373, 1.924, 4.094], [7.775, 8.786, 2.469], [12.195, 7.017, 12.363], [7.627, 1.956, 11.344], [9.229, 0.349, 0.751], [11.327, 12.915, 11.432], [8.157, 7.048, 5.657], [5.276, 4.847, 11.213], [5.829, 12.919, 6.947], [6.381, 13.402, 2.995], [4.694, 0.019, 12.275], [10.677, 6.132, 1.874], [7.585, 3.555, 8.032], [6.767, 7.825, 12.76], [8.201, 10.866, 5.492], [11.794, 10.705, 4.514], [8.857, 5.366, 11.224], [6.763, 3.07, 1.903], [3.262, 12.886, 4.307], [5.248, 8.997, 5.132], [6.91, 7.647, 9.142], [0.826, 0.416, 11.844], [11.136, 9.243, 3.234], [2.065, 10.329, 11.804], [0.562, 4.121, 2.974], [10.434, 0.212, 4.257], [13.291, 9.59, 9.291], [4.248, 6.2, 7.35], [6.854, 5.85, 4.585], [2.174, 2.727, 8.297], [3.727, 8.766, 1.348], [3.309, 1.712, 1.959], [0.832, 7.571, 6.539], [12.048, 6.131, 9.03], [12.193, 3.735, 3.744], [2.217, 1.029, 3.58], [1.894, 11.938, 1.25], [4.992, 2.573, 5.11], [11.721, 3.321, 11.429]], "Se": [[10.804, 2.768, 9.502], [9.45, 10.143, 2.062], [3.942, 13.33, 10.207], [11.034, 1.576, 1.109], [7.635, 9.573, 9.959], [2.257, 0.791, 7.272], [6.38, 6.198, 0.724], [9.78, 9.235, 10.808], [0.95, 4.049, 7.027], [12.142, 0.334, 2.704], [3.072, 6.072, 4.065], [11.261, 5.72, 3.984], [7.912, 0.23, 9.994], [10.695, 11.884, 7.974], [4.423, 5.441, 13.201], [0.443, 8.148, 1.946], [2.097, 7.019, 10.226], [5.533, 2.913, 8.521], [12.003, 11.182, 12.702], [5.449, 11.558, 12.992], [1.513, 4.859, 10.894]]}}, "run_times": ["a learned potential's quench at 0.5 K/ps in LAMMPS, 4 melts to a run, 4 runs (399 to 401 atoms): 4,703 to 6,711 s each on 4 vCPUs (AMD EPYC).", "a learned potential's quench of 6 small cells in LAMMPS (80 atoms): 237 s on 4 vCPUs (AMD EPYC).", "r²SCAN-D3 relaxation, 6 runs (79 to 80 atoms): 80 to 629 s each on 16 vCPUs (AMD EPYC, Intel Xeon).", "r²SCAN-D3 single point, 6 runs (79 to 80 atoms): 7 to 23 s each on 16 vCPUs (AMD EPYC, Intel Xeon).", "HSE06 single point, 6 runs (79 to 80 atoms): 24 to 64 s each on 16 vCPUs (AMD EPYC, Intel Xeon)."]}